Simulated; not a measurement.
{"property": "energy of slip along a plane", "host": "InAs", "host_structure": "zinc-blende", "slip": "slip by 1/6[1 1 -2] on (1 1 1), in the glide set", "condition": "10×10²⁰ free electrons per cm³", "series": ["The slip by 1/6[1 1 -2] on (1 1 1), in the glide set in zinc-blende InAs, by free carriers"], "definition": "It's the generalised stacking-fault energy: the excess over the perfect crystal, for each unit of area, as the crystal above a plane slips on that below. Its highest value is the unstable fault energy, and isn't a dislocation's Peierls barrier. On the straight path the atoms and the cell relax only along the normal. No atom relaxes along the vector, and the plane keeps its smallest cell, so a lower route may exist. The carriers have a uniform background of opposite charge in place of dopants, in the neutral crystal's lattice. The smearing weakens their binding, and a deep level can draw only on the carriers of this short cell.", "method": "r²SCAN, with plane waves and PAW, in a leaning periodic cell of 12 atoms with no vacuum, and one slip plane in its 21 Å. The learned potential PET-MAD mapped 99 shifts, up to 0.9 Å to either side of the straight path, in the unstrained neutral crystal. It found no route over 4% lower, and r²SCAN's top fell by under 2% when it was shaken and freed sideways. The plane waves faded out smoothly about a cutoff of 390 eV, with Gaussian smearing of 0.1 eV, and energies are taken to zero width. It was relaxed on 9×9×1 k-points, and its energy is on 19×19×2. The DFT code's search for lower electronic states ran on each final structure, and included magnetic ones. HSE06, PBEsol and LDA repeated the highest points and the end as single points on r²SCAN's structures, at 300, 300 and 300 eV. The structures were scaled by 0.996 for PBEsol and 0.986 for LDA, which brings the pure host to that functional's own volume. HSE06 took the coarser mesh, and its energies add r²SCAN's change from that to the finer one. There is no spin–orbit coupling, and no vibration or temperature. Neighbours are listed out to 3.23 Å, or to 1.22 times the nearest one's distance if that is more.", "known_errors": "The energy of slip hasn't been checked against measurements. Cells half as long again moved six curves' tops by 0.3% on average. A search on a wider grid, with about four times the points, found no lower unbroken path for any of 20 curves drawn at random. The effect of strain or of carriers hasn't been checked against measurements.", "doubts": ["Some of these results are doubtful; see the notes after them."], "geometry_r2SCAN": {"vector_in_the_printed_cells_ang": [2.16, 1.247, 0.0], "its_length_ang": 2.494, "gap_between_the_atomic_planes_ang": 0.882}, "straight_path": {"highest_energy_mJ_per_m2": {"r2SCAN": 1026, "HSE06": 1034, "PBEsol": 1026, "LDA": 1086}, "agreement": "The methods agree on the sign. They span 60, or 6% of their mean size.", "its_share_of_the_vector": 0.5, "steepest_slope_r2SCAN_GPa": 13.27, "curve_r2SCAN": {"share_of_the_vector": [0.1, 0.2, 0.3, 0.4, 0.5, 0.6, 0.7, 0.8, 0.9, 1.0], "energy_mJ_per_m2": [168, 488, 775, 960, 1026, 974, 802, 524, 209, 40.0], "restoring_stress_GPa": [11.52, 12.98, 9.68, 5.04, 0.3, -4.51, -9.26, -12.68, -11.37, 0.0], "expansion_along_the_normal_ang": [0.05, 0.15, 0.23, 0.3, 0.31, 0.28, 0.22, 0.14, 0.06, 0.01], "shortest_distance_across_the_plane_ang": ["As–In 2.56", "As–In 2.52", "As–In 2.50", "As–In 2.50", "As–In 2.50", "As–In 2.50", "As–In 2.50", "As–In 2.52", "As–In 2.56", "As–In 2.65"]}, "at_the_highest_point_r2SCAN": {"on_the_coarser_mesh_mJ_per_m2": 1023, "nearest_inequivalent_atoms": [{"element": "As", "height_ang": -4.12, "neighbours_ang": "1 In at 2.635, 3 In at 2.649", "bader_charge_e": -0.86}, {"element": "In", "height_ang": -3.23, "neighbours_ang": "1 As at 2.605, 3 As at 2.649", "bader_charge_e": 0.84}, {"element": "As", "height_ang": -0.63, "neighbours_ang": "2 In at 2.496, 1 In at 2.605", "bader_charge_e": -0.89}, {"element": "In", "height_ang": 0.63, "neighbours_ang": "2 As at 2.496, 1 As at 2.623", "bader_charge_e": 0.78}, {"element": "As", "height_ang": 3.25, "neighbours_ang": "1 In at 2.623, 3 In at 2.646", "bader_charge_e": -0.85}, {"element": "In", "height_ang": 4.13, "neighbours_ang": "1 As at 2.641, 3 As at 2.646", "bader_charge_e": 0.8}], "cell_ang": [[4.32, 0.0, 0.0], [2.16, 3.741, 0.0], [1.08, 0.624, 21.47]], "atoms_ang": ["In 2.160 1.247 0.374", "As 2.160 1.247 3.013", "In 4.320 2.494 3.900", "As 4.320 2.494 6.535", "In 6.480 3.741 7.429", "As 6.480 3.741 10.034", "In 3.240 1.871 11.285", "As 3.240 1.871 13.908", "In 5.400 3.118 14.792", "As 5.400 3.118 17.434", "In 1.080 0.624 18.317", "As 1.080 0.624 20.958"]}}, "energy_at_the_straight_path's_end_mJ_per_m2": {"r2SCAN": 40.0, "HSE06": 37.9, "PBEsol": 43.3, "LDA": 46.6}, "perfect_crystal_r2SCAN": {"space_group": "F-43m (216)", "unstrained_cell_to_which_the_indices_refer": {"a_ang": 6.109, "b_ang": 6.109, "c_ang": 6.109, "alpha": 90.0, "beta": 90.0, "gamma": 90.0}, "bulk_modulus_at_fixed_shape_and_sites_GPa": 57, "unstrained_gap_eV": 0.09, "atoms": [{"element": "In", "neighbours_ang": "4 As at 2.645", "bader_charge_e": 0.81}, {"element": "As", "neighbours_ang": "4 In at 2.645", "bader_charge_e": -0.86}]}, "notes_on_the_results": {"doubts": ["In HSE06 the DFT code warned of gap_may_close. That is a numerical caution on a cell with little or no gap, and not a finding."]}, "run_times": ["r²SCAN relaxation of the perfect crystal, in the DFT code (2 atoms): 10 s on 8 vCPUs (AMD EPYC).", "a search of paths of slip on the learned potential PET-MAD (8 atoms): 16 s on 16 vCPUs (AMD EPYC).", "r²SCAN single points of the perfect crystal, in the DFT code (12 atoms): 157 s on 8 vCPUs (Intel Xeon).", "r²SCAN relaxations and single points along a slip, in the DFT code, 2 runs (12 atoms): 266 to 1,171 s each on 16 vCPUs (AMD EPYC 9755, Intel Xeon 6975P-C).", "HSE06 single points on r²SCAN's structures, in the DFT code (12 atoms): 286 s on 16 vCPUs (AMD EPYC 9755).", "PBEsol search for the perfect crystal's volume, in the DFT code (2 atoms): 4 s on 8 vCPUs (AMD EPYC).", "PBEsol single points on r²SCAN's structures, in the DFT code (12 atoms): 105 s on 16 vCPUs (Intel Xeon).", "LDA search for the perfect crystal's volume, in the DFT code (2 atoms): 4 s on 8 vCPUs (AMD EPYC).", "LDA single points on r²SCAN's structures, in the DFT code (12 atoms): 125 s on 16 vCPUs (Intel Xeon)."]}